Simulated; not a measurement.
{"material": "Fm-3m Co(100) on Amm2 BaTiO₃(100)", "family": "metals on semiconductors and insulators", "design": {"substrate": "BaTiO3 Amm2", "film": "Co Fm-3m", "fit": 1}, "method": "One abrupt interface between two stoichiometric slabs in vacuum, at 0 K, with the film strained to the substrate. Indices are on the axes of each space group's standard setting. Each crystal was relaxed beforehand in r²SCAN+rVV10 in VASP. The learned potential PET-MAD ranked its faces and endings, and with D3 chose the arrangement, and but for magnetic metals and some other magnets set the film's thinning and inner displacements and each slab's far face, which DFT holds as they are. r²SCAN+rVV10 in our DFT code (PAW, 480 eV, dipole correction) relaxed up to 6 Å on each side of the interface, and the same atoms of each slab alone, for up to three pairs of endings. The values are those of the pair with the highest work of separation less the cost of its two cuts, which is the potential's less what the bare slabs gain in DFT. Band edges are those of the unstrained bulk crystals in HSE06, plus any spin–orbit shift from r²SCAN in VASP, lined up by the atoms' potentials in each slab's middle, and followed to the interface along any field there.", "check_against_measurements": {"summary": "The barriers were compared with published measurements on 249 pairs, whatever face was measured and with a pair's two barriers related by its measured gap, and were 0.45 eV off for electrons and 0.53 for holes (root mean square), with the largest misses on wide gaps. Their differences between two substrates under one metal beat predicting none, though for electrons only narrowly without the gaps of over 5 eV, but those between two metals on one substrate didn't: they were 0.44 eV off against 0.38, though 70% of those measured at 0.2 eV or more had the right sign. The works were compared with those of 62 pairs, mostly from liquid drops on ceramics or glass and then raised by 28% (the median by which the solid metals' calculated surface energies exceed their liquids' measured surface tensions), and were 0.76 J/m² too high on average, most of all on nitrides, SiC and diamond, and their differences were worse than predicting none (1.04 against 0.54 J/m²). The dipole is unchecked. Where two metals' barriers were calculated to differ by 0.65 eV or more, the measured difference was typically a third of that, so a ranking of metals is the calculation's, and may not hold in real contacts. The 25 electron barriers that were calculated at 0.6 eV or less, with 1.5 eV or more for holes, were 0.5 eV too low on average. About a fifth of the library was added after this comparison: most of its magnets, ordered alloys and semimetals, every crystal of over 24 atoms, and those with Pr, Nd or a noble gas. Eleven electron barriers with those metals, seven of them Cr's, were then 0.77 eV off, or 0.43 without Cr on BN, which was 2.2 eV too low. Three more were stopped unfinished.", "properties": {"electron barrier": {"bar": "missed, with an error in a change of substrate of 0.63 eV, against a bar of 0.40 and 1.31 for predicting no change", "least_change_taken_as_resolved": "0.65 eV"}, "hole barrier": {"bar": "missed, with an error in a change of substrate of 0.80 eV, against a bar of 0.40 and 1.71 for predicting no change", "least_change_taken_as_resolved": "0.8 eV"}}, "failed": {"a barrier's change between two metals on one substrate": "an error of 0.44 eV, against a bar of 0.40 and 0.38 for predicting no change", "work of separation": "an error in a change of 1.04 J/m², against a bar of 0.45 and 0.54 for predicting no change"}}, "warnings": ["Nothing tests how far the two crystals would react in time, or whether this interface could be grown. Other faces, endings or oxygen contents can give very different values."], "caution": "Some of these results are doubtful; see the notes after them.", "substrate": {"formula": "BaTiO3", "space_group": "Amm2", "lattice_lengths_A": [3.972, 5.668, 5.683], "face": "(100)", "cells_in_the_ending": 1, "outer_planes_before_relaxing": "TiO₂, BaO at 2.0 Å", "on_the_relaxed_bare_face": "each element's outermost atom lies at a depth of 0.0 Å for O, 0.1 Å for Ti and 1.9 Å for Ba", "hse06_gap_eV": 3.52, "r2scan_rvv10_gap_without_spin_orbit_coupling_eV": 2.44, "spin_orbit_coupling_included": true, "bare_ionisation_energy_eV": 7.51, "bare_electron_affinity_eV": 4.0}, "film": {"formula": "Co", "space_group": "Fm-3m", "lattice_lengths_A": [3.502, 3.502, 3.502], "face": "(100)", "cells_in_the_ending": 1, "outer_planes_before_relaxing": "Co, Co at 1.8 Å", "note": "The lattice lengths are the unstrained crystal's, and the bare levels the strained film's.", "bare_work_function_eV": 4.4}, "fit": "5 cells of Co(100) on 2 of BaTiO₃(100), with [031] along [010], in 32.2 Å² and 85 atoms; the film is strained by +2.6% and +2.4% in the plane and −2.8% along its normal", "values": {"electron_barrier_eV": 0.55, "hole_barrier_eV": 2.96, "work_of_separation_J_per_m2": 2.0, "shortest_distance_across_A": 1.96, "interface_dipole_eV": -0.15}, "standard_errors": {}, "definitions": {"electron_barrier_eV": "The substrate's conduction edge less the Fermi level.", "hole_barrier_eV": "The Fermi level less the substrate's valence edge.", "work_of_separation_J_per_m2": "The energy to part the interface into two relaxed slabs, with the film still strained.", "shortest_distance_across_A": "The shortest distance between an atom of the substrate and one of the film.", "interface_dipole_eV": "How far joining raises the film's levels against the substrate's, from where a common vacuum level puts them."}, "search": ["the learned potential PET-MAD, with D3's dispersion, relaxed 32 placings of 2 pairs of endings, and has a work of separation of 2.14 J/m² for this one", "BaTiO₃ ends, before relaxing and in one cell of its face, in TiO₂, BaO at 2.0 Å", "the potential has no spin, and was given Ni in place of Co", "in the search, ferromagnetic Co kept its bulk's structure throughout"], "other_endings": ["in the same DFT with BaTiO₃ ending in BaO, TiO₂ at 2.0 Å, which ranks 1.38 J/m² behind: electron barrier 2.37 eV, hole barrier 1.15 eV, dipole +1.64 eV and work of separation 0.62 J/m², with a bare ionisation energy of 3.91 eV for BaTiO₃ and Co–O nearest across (its joined cell's furthest atom, of Co, moved 0.14 Å; less sure, for a field in a slab)"], "bonding": "shortest distance across 1.96 Å (Co–O, the film's atom first); contacts within 1.17 times their covalent radii and 0.7 Å of both atoms' shortest: Co–O 12.4 per nm² at 1.96–1.97 Å, Co–Ti 3.1 per nm² at 2.32 Å", "structure": {"cell_A": [[-4.003, 4.013, 0.0], [-4.024, -4.013, 0.0], [0.0, 0.0, 43.2]], "symbols": "Ba O Ti O O Ba O Ti O O Ba O Ti O O Ba O Ti O O Ba O Ti O O Ba O Ti O O Ba O Ti O O Ba O Ti O O Ba O Ti O O Ba O Ti O O Co Co Co Co Co Co Co Co Co Co Co Co Co Co Co Co Co Co Co Co Co Co Co Co Co Co Co Co Co Co Co Co Co Co Co", "substrate_atoms": 50, "positions_from_the_learned_potential_A": [[-4.01, -0.0, 6.65], [-5.97, -1.95, 6.6], [-2.03, 1.97, 8.5], [-1.97, 0.07, 8.51], [-3.94, 2.05, 8.51], [-4.01, 0.0, 10.55], [-5.97, -1.95, 10.54], [-2.04, 1.97, 12.51], [-1.96, 0.08, 12.51], [-3.93, 2.06, 12.51], [-4.01, 0.01, 14.49], [-5.97, -1.95, 14.49], [-2.04, 1.97, 16.48], [-1.96, 0.08, 16.48], [-3.93, 2.06, 16.48], [-4.01, 0.01, 18.47], [-5.97, -1.95, 18.47], [-2.05, 1.96, 20.41], [-1.94, 0.1, 20.46], [-3.92, 2.05, 20.45], [-3.99, 0.01, 22.44], [-5.97, -1.94, 22.42], [-2.02, 2.01, 24.36], [-2.25, 0.04, 24.51], [-3.96, 2.38, 24.52], [-8.02, -0.0, 6.65], [-1.96, -1.95, 6.6], [-6.04, 1.97, 8.5], [-5.98, 0.07, 8.51], [-3.95, -1.97, 8.51], [-8.02, 0.0, 10.55], [-1.96, -1.95, 10.54], [-6.06, 1.97, 12.51], [-5.97, 0.08, 12.51], [-3.94, -1.96, 12.51], [-8.02, 0.01, 14.49], [-5.96, 2.06, 14.49], [-6.06, 1.97, 16.48], [-5.97, 0.08, 16.48], [-3.94, -1.96, 16.48], [-8.02, 0.01, 18.47], [-5.96, 2.06, 18.47], [-6.06, 1.96, 20.43], [-5.98, 0.1, 20.45], [-3.92, -1.94, 20.46], [-4.01, -3.98, 22.44], [-5.96, 2.05, 22.46], [-5.98, 2.02, 24.44], [-5.64, 0.1, 24.54], [-3.92, -2.26, 24.53], [-3.53, -2.74, 36.6], [-5.92, 2.08, 34.89], [-3.53, -2.74, 33.19], [-5.92, 2.08, 31.49], [-3.53, -2.74, 29.78], [-5.92, 2.08, 28.08], [-3.53, -2.74, 26.38], [-2.72, -0.33, 36.6], [-1.11, 0.48, 34.89], [-2.72, -0.33, 33.19], [-1.11, 0.48, 31.49], [-2.72, -0.33, 29.78], [-1.11, 0.48, 28.08], [-2.72, -0.33, 26.38], [-5.13, 0.48, 36.6], [-3.52, 1.28, 34.89], [-5.13, 0.48, 33.19], [-3.52, 1.28, 31.49], [-5.13, 0.48, 29.78], [-3.52, 1.28, 28.08], [-5.13, 0.48, 26.38], [-4.32, 2.88, 36.6], [-6.73, -0.33, 34.89], [-4.32, 2.88, 33.19], [-6.73, -0.33, 31.49], [-4.32, 2.88, 29.78], [-6.73, -0.33, 28.08], [-4.32, 2.88, 26.38], [-5.94, -1.93, 36.6], [-4.33, -1.13, 34.89], [-5.94, -1.93, 33.19], [-4.33, -1.13, 31.49], [-5.94, -1.93, 29.78], [-4.33, -1.13, 28.08], [-5.94, -1.93, 26.38]], "relaxed_positions_A": [[-4.01, -0.0, 6.65], [-5.97, -1.95, 6.6], [-2.03, 1.97, 8.5], [-1.97, 0.07, 8.51], [-3.94, 2.05, 8.51], [-4.01, 0.0, 10.55], [-5.97, -1.95, 10.54], [-2.04, 1.97, 12.51], [-1.96, 0.08, 12.51], [-3.93, 2.06, 12.51], [-4.01, 0.01, 14.49], [-5.97, -1.95, 14.49], [-2.04, 1.97, 16.48], [-1.96, 0.08, 16.48], [-3.93, 2.06, 16.48], [-4.01, 0.01, 18.47], [-5.97, -1.95, 18.47], [-2.05, 1.96, 20.47], [-1.94, 0.09, 20.46], [-3.92, 2.05, 20.45], [-4.0, 0.01, 22.44], [-5.97, -1.94, 22.43], [-2.0, 2.01, 24.48], [-2.21, 0.04, 24.45], [-3.97, 2.32, 24.46], [-8.02, -0.0, 6.65], [-1.96, -1.95, 6.6], [-6.04, 1.97, 8.5], [-5.98, 0.07, 8.51], [-3.95, -1.97, 8.51], [-8.02, 0.0, 10.55], [-1.96, -1.95, 10.54], [-6.06, 1.97, 12.51], [-5.97, 0.08, 12.51], [-3.94, -1.96, 12.51], [-8.02, 0.01, 14.49], [-5.96, 2.06, 14.49], [-6.06, 1.97, 16.48], [-5.97, 0.08, 16.48], [-3.94, -1.96, 16.48], [-8.02, 0.01, 18.47], [-5.96, 2.06, 18.47], [-6.06, 1.96, 20.43], [-5.98, 0.09, 20.45], [-3.92, -1.94, 20.45], [-4.01, -3.99, 22.44], [-5.96, 2.05, 22.43], [-5.99, 2.03, 24.36], [-5.7, 0.08, 24.49], [-3.93, -2.22, 24.47], [-3.53, -2.74, 36.57], [-5.92, 2.08, 34.87], [-3.53, -2.74, 33.17], [-5.92, 2.08, 31.46], [-3.53, -2.71, 29.8], [-5.92, 2.08, 28.03], [-3.66, -2.62, 26.38], [-2.72, -0.33, 36.57], [-1.11, 0.48, 34.87], [-2.72, -0.33, 33.17], [-1.11, 0.48, 31.46], [-2.69, -0.33, 29.8], [-1.08, 0.39, 28.11], [-2.59, -0.21, 26.37], [-5.13, 0.48, 36.57], [-3.52, 1.28, 34.87], [-5.13, 0.48, 33.17], [-3.52, 1.28, 31.46], [-5.15, 0.48, 29.8], [-3.6, 1.23, 28.11], [-5.25, 0.36, 26.38], [-4.32, 2.88, 36.57], [-6.73, -0.33, 34.87], [-4.32, 2.88, 33.17], [-6.73, -0.33, 31.46], [-4.32, 2.86, 29.8], [-6.79, -0.24, 28.11], [-4.21, 2.74, 26.37], [-5.94, -1.93, 36.57], [-4.33, -1.13, 34.87], [-5.94, -1.93, 33.17], [-4.33, -1.13, 31.46], [-5.94, -1.93, 29.74], [-4.24, -1.08, 28.11], [-5.93, -1.92, 26.79]], "largest_force_eV_per_A": 0.07}, "notes_on_the_results": {"known_limit": "Against measurements of liquid metals on crystals with a gap, this method's works of separation did worse than predicting no change. They are those of ideal, clean faces, and can be many times the measured ones, above all on diamond, SiC and nitrides. "}, "run_times": ["structure search with the learned potential PET-MAD and D3 (85 atoms): 112 s on 16 vCPUs (Intel Xeon).", "r²SCAN+rVV10 potentials and edges of a bulk crystal in our DFT code (5 atoms): 17 s on 16 vCPUs (Intel Xeon).", "HSE06 band edges of a bulk crystal in our DFT code (5 atoms): 19 s on 16 vCPUs (Intel Xeon).", "r²SCAN+rVV10 relaxation of a slab in our DFT code, 5 runs (35 to 85 atoms): 48 to 1,134 s each on 16 vCPUs (AMD EPYC, Intel Xeon).", "r²SCAN+rVV10 single point of a slab in our DFT code, 5 runs (35 to 85 atoms): 24 to 827 s each on 16 vCPUs (AMD EPYC, Intel Xeon)."]}